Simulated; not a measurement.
{"series": "Wet etching by H₂O₂ with HCl, as an oxidant, with 3 further water molecules: Si–H, with F or SiH₃ on the centre", "what_changes": "the number of SiH₃ groups on the centre", "about": "These values are gathered from the members' own records, and the series may have further members that aren't given here. A pair of members is compared in the methods that have both. The methods disagree on it if two put it in opposite orders, each by more than any stated margin, and it's otherwise too close to tell if one is within that margin. Signs are counted likewise. A percentage is null where the mean size is within the margin. Agreement between methods doesn't show that they're right.", "quantities": [{"quantity": "the free-energy barrier at 25 °C, in kJ/mol, as the largest rise from the separate reactants, their complex or an intermediate", "methods_and_checks": ["Each cluster is a free molecule, whose name gives the bond that breaks after a dash, or as atoms 1 and 2 of its SMILES, and one step's rate isn't a film's etch rate. The functionals' values are def2-TZVPD single points by PySCF 2.15.1, in SMD water unless another continuum is named, on B3LYP-D4's structures, which a learned potential proposed, and with B3LYP-D4's vibrations. Any CCSD(T) is Psi4 1.11's DLPNO, with MP2's correction to the basis limit and ωB97M-V's solvation. The separate reactants are the cluster alone, and the etchant with its waters, each at 1 mol/L but for water, which is pure. Every method's barrier is along the path whose top is the lowest found by ωB97M-V, though it may start from a minimum beside that path, and every method's highest free energy is on that same path, which needn't be the lowest by the other methods. These calculations missed their check against measurements. ωB97M-V's barriers are 13 kJ/mol (17%) off on average for molecules in water, and order 49 of 53 clearly different pairs rightly, but its differences are about as far off as the measured ones are large. Against films' etch rates it's 27 kJ/mol (30%) off for Si, Ge and their compounds, and 44 (54%) too low for metals' oxides. It orders only 24 of 35 clear pairs of films rightly, and wrongly makes nitride faster than silica in dilute HF, and Ge slower than Si in H₂O₂.", "In our oxidations by peroxides, ωB97M-V is on average 14 kJ/mol (about 12% of the barrier) above CCSD(T) at 100 highest saddles whose O–O is over 1.7 Å, by up to 49, but on average level with it at 292 shorter ones. So a barrier with a long O–O is probably too high, and its choice between two mechanisms with unlike O–O lengths is unreliable.", "The products' complex is the lowest oxidised form that was found, which may lie further steps beyond the last saddle.", "The etchant's parts start together, and the cost of bringing them together from a dilute bath is left out."], "members": [{"member": "SiF₃–H", "note": "Oxidation in several steps. Its zero leaves out the coming together of Cl⁻, H₃O⁺ and H₂O₂ from a dilute bath, whose free energy is +42 kJ/mol by ωB97M-V at 1 mol/L, from three waters round each.", "ωB97M-V": 96.0, "PBE0-D3(BJ)": 79.1, "r²SCAN-D4": 44.8, "LC-ωPBE-D3(BJ)": 111.5, "CCSD(T)": 93.2, "ωB97M-V in C-PCM": 107.3}, {"member": "Si(SiH₃)F₂–H", "note": "Oxidation in several steps. Its zero leaves out the coming together of Cl⁻, H₃O⁺ and H₂O₂ from a dilute bath, whose free energy is +42 kJ/mol by ωB97M-V at 1 mol/L, from three waters round each.", "ωB97M-V": 102.5, "PBE0-D3(BJ)": 89.1, "r²SCAN-D4": 56.9, "LC-ωPBE-D3(BJ)": 120.1, "CCSD(T)": 100.8, "ωB97M-V in C-PCM": 109.7}, {"member": "Si(SiH₃)₂F–H", "note": "Oxidation in several steps. Its zero leaves out the coming together of Cl⁻, H₃O⁺ and H₂O₂ from a dilute bath, whose free energy is +42 kJ/mol by ωB97M-V at 1 mol/L, from three waters round each.", "ωB97M-V": 114.8, "PBE0-D3(BJ)": 104.1, "r²SCAN-D4": 75.6, "LC-ωPBE-D3(BJ)": 132.6, "CCSD(T)": 114.8, "ωB97M-V in C-PCM": 122.9}, {"member": "Si(SiH₃)₃–H", "note": "Oxidation in one step. Its zero leaves out the coming together of Cl⁻, H₃O⁺ and H₂O₂ from a dilute bath, whose free energy is +42 kJ/mol by ωB97M-V at 1 mol/L, from three waters round each.", "ωB97M-V": 139.1, "PBE0-D3(BJ)": 117.2, "r²SCAN-D4": 85.1, "LC-ωPBE-D3(BJ)": 159.7, "ωB97M-V in C-PCM": 138.7}], "agreement": {"margin": 4.0, "all methods": {"on_each_member's_sign": {"agree": 4, "disagree": 0}, "on_each_pair's_order": {"agree": 5, "disagree": 0, "too_close_to_tell": 1}}, "PBE0-D3(BJ) against ωB97M-V": {"on_each_member's_sign": {"agree": 4, "disagree": 0}, "on_each_pair's_order": {"agree": 6, "disagree": 0}, "mean_difference": -15.7, "mean_absolute_difference_as_percent_of_the_mean_size": 13.9, "mean_absolute_difference_in_changes_between_members_as_percent_of_their_mean_size": 26.2}, "r²SCAN-D4 against ωB97M-V": {"on_each_member's_sign": {"agree": 4, "disagree": 0}, "on_each_pair's_order": {"agree": 6, "disagree": 0}, "mean_difference": -47.5, "mean_absolute_difference_as_percent_of_the_mean_size": 42.0, "mean_absolute_difference_in_changes_between_members_as_percent_of_their_mean_size": 35.3}, "LC-ωPBE-D3(BJ) against ωB97M-V": {"on_each_member's_sign": {"agree": 4, "disagree": 0}, "on_each_pair's_order": {"agree": 6, "disagree": 0}, "mean_difference": 17.9, "mean_absolute_difference_as_percent_of_the_mean_size": 15.8, "mean_absolute_difference_in_changes_between_members_as_percent_of_their_mean_size": 10.9}, "ωB97M-V in C-PCM against ωB97M-V": {"on_each_member's_sign": {"agree": 4, "disagree": 0}, "on_each_pair's_order": {"agree": 5, "disagree": 0, "too_close_to_tell": 1}, "mean_difference": 6.55, "mean_absolute_difference_as_percent_of_the_mean_size": 6.0, "mean_absolute_difference_in_changes_between_members_as_percent_of_their_mean_size": 25.4}, "CCSD(T) against ωB97M-V": {"on_each_member's_sign": {"agree": 3, "disagree": 0}, "on_each_pair's_order": {"agree": 3, "disagree": 0}, "mean_difference": -1.5, "mean_absolute_difference_as_percent_of_the_mean_size": 1.4, "mean_absolute_difference_in_changes_between_members_as_percent_of_their_mean_size": 14.9}}}, {"quantity": "the path's highest free energy above the separate reactants at 25 °C, in kJ/mol", "methods_and_checks": ["Each cluster is a free molecule, whose name gives the bond that breaks after a dash, or as atoms 1 and 2 of its SMILES, and one step's rate isn't a film's etch rate. The functionals' values are def2-TZVPD single points by PySCF 2.15.1, in SMD water unless another continuum is named, on B3LYP-D4's structures, which a learned potential proposed, and with B3LYP-D4's vibrations. Any CCSD(T) is Psi4 1.11's DLPNO, with MP2's correction to the basis limit and ωB97M-V's solvation. The separate reactants are the cluster alone, and the etchant with its waters, each at 1 mol/L but for water, which is pure. Every method's barrier is along the path whose top is the lowest found by ωB97M-V, though it may start from a minimum beside that path, and every method's highest free energy is on that same path, which needn't be the lowest by the other methods. These calculations missed their check against measurements. ωB97M-V's barriers are 13 kJ/mol (17%) off on average for molecules in water, and order 49 of 53 clearly different pairs rightly, but its differences are about as far off as the measured ones are large. Against films' etch rates it's 27 kJ/mol (30%) off for Si, Ge and their compounds, and 44 (54%) too low for metals' oxides. It orders only 24 of 35 clear pairs of films rightly, and wrongly makes nitride faster than silica in dilute HF, and Ge slower than Si in H₂O₂.", "In our oxidations by peroxides, ωB97M-V is on average 14 kJ/mol (about 12% of the barrier) above CCSD(T) at 100 highest saddles whose O–O is over 1.7 Å, by up to 49, but on average level with it at 292 shorter ones. So a barrier with a long O–O is probably too high, and its choice between two mechanisms with unlike O–O lengths is unreliable.", "The products' complex is the lowest oxidised form that was found, which may lie further steps beyond the last saddle.", "The etchant's parts start together, and the cost of bringing them together from a dilute bath is left out."], "members": [{"member": "SiF₃–H", "ωB97M-V": 96.0, "PBE0-D3(BJ)": 79.1, "r²SCAN-D4": 44.8, "LC-ωPBE-D3(BJ)": 111.5, "CCSD(T)": 93.2, "ωB97M-V in C-PCM": 107.3}, {"member": "Si(SiH₃)F₂–H", "ωB97M-V": 102.5, "PBE0-D3(BJ)": 89.1, "r²SCAN-D4": 56.9, "LC-ωPBE-D3(BJ)": 120.1, "CCSD(T)": 100.8, "ωB97M-V in C-PCM": 109.7}, {"member": "Si(SiH₃)₂F–H", "ωB97M-V": 114.8, "PBE0-D3(BJ)": 104.1, "r²SCAN-D4": 75.6, "LC-ωPBE-D3(BJ)": 132.6, "CCSD(T)": 114.8, "ωB97M-V in C-PCM": 122.9}, {"member": "Si(SiH₃)₃–H", "ωB97M-V": 139.1, "PBE0-D3(BJ)": 117.2, "r²SCAN-D4": 85.1, "LC-ωPBE-D3(BJ)": 159.7, "ωB97M-V in C-PCM": 138.7}], "agreement": {"margin": 4.0, "all methods": {"on_each_member's_sign": {"agree": 4, "disagree": 0}, "on_each_pair's_order": {"agree": 5, "disagree": 0, "too_close_to_tell": 1}}, "PBE0-D3(BJ) against ωB97M-V": {"on_each_member's_sign": {"agree": 4, "disagree": 0}, "on_each_pair's_order": {"agree": 6, "disagree": 0}, "mean_difference": -15.7, "mean_absolute_difference_as_percent_of_the_mean_size": 13.9, "mean_absolute_difference_in_changes_between_members_as_percent_of_their_mean_size": 26.2}, "r²SCAN-D4 against ωB97M-V": {"on_each_member's_sign": {"agree": 4, "disagree": 0}, "on_each_pair's_order": {"agree": 6, "disagree": 0}, "mean_difference": -47.5, "mean_absolute_difference_as_percent_of_the_mean_size": 42.0, "mean_absolute_difference_in_changes_between_members_as_percent_of_their_mean_size": 35.3}, "LC-ωPBE-D3(BJ) against ωB97M-V": {"on_each_member's_sign": {"agree": 4, "disagree": 0}, "on_each_pair's_order": {"agree": 6, "disagree": 0}, "mean_difference": 17.9, "mean_absolute_difference_as_percent_of_the_mean_size": 15.8, "mean_absolute_difference_in_changes_between_members_as_percent_of_their_mean_size": 10.9}, "ωB97M-V in C-PCM against ωB97M-V": {"on_each_member's_sign": {"agree": 4, "disagree": 0}, "on_each_pair's_order": {"agree": 5, "disagree": 0, "too_close_to_tell": 1}, "mean_difference": 6.55, "mean_absolute_difference_as_percent_of_the_mean_size": 6.0, "mean_absolute_difference_in_changes_between_members_as_percent_of_their_mean_size": 25.4}, "CCSD(T) against ωB97M-V": {"on_each_member's_sign": {"agree": 3, "disagree": 0}, "on_each_pair's_order": {"agree": 3, "disagree": 0}, "mean_difference": -1.5, "mean_absolute_difference_as_percent_of_the_mean_size": 1.4, "mean_absolute_difference_in_changes_between_members_as_percent_of_their_mean_size": 14.9}}}]}